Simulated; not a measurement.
{"series": "Reactions with SiH2Cl2 in the gas: exchange of ligands, by its Si–Cl, at a precursor's I", "what_changes": "the precursor, which may be a fragment of one or the product of its earlier exchanges, and may never have been made", "about": "These values are gathered from the members' own records, and the series may have further members that aren't given here. A pair of members is compared in the methods that have both. The methods disagree on it if two put it in opposite orders, each by more than any stated margin, and it's otherwise too close to tell if one is within that margin. Signs are counted likewise. A percentage is null where the mean size is within the margin. Agreement between methods doesn't show that they're right.", "quantities": [{"quantity": "the reaction's enthalpy at 298 K, in kJ/mol", "methods_and_checks": ["Single points in def2-TZVPD in PySCF, on ωB97X-D3(BJ) structures (or in a few cases ωB97X-V's) that the learned potential OrbMol-v2 proposed, with harmonic thermal terms. Each is one reaction of free molecules in the gas, which was listed by rule, and the pair may react faster in another way. Against measurements on small molecules, ωB97M-V missed three of our five marks. Its reaction enthalpies are off by 7 kJ/mol on average (8%) in 27 cases with no transition metal, which passed, and by 20 (24%) in 14 with one, which missed. Its 16 rates of abstraction are off threefold on average, which passed. Its 12 other rates are off twentyfold, and their changes between like cases by 106%, which missed. The worst are its only two of transition metals: Ti(NMe2)4 with NH3 is ten million times too slow, for no known reason, and Fe(CO)4 with H2, which changes spin, 20,000 times too fast. Its 20 activation energies are off by 7 kJ/mol (42%), which missed. In that order CCSD(T), which lacks that Ti case, is off by 6%, 16%, elevenfold, eightfold and 21%. Four more cases have no calculated rate. Nearly all the rates are of silanes and germanes, and none is of Mo, W, Ru, Rh or Ir, nor of an exchange between centres, a silylation, an addition to an oxo or a transfer of O."], "members": [{"member": "CuI + SiH2Cl2 → CuCl + SiH2ClI", "ωB97M-V": 59.9, "PW6B95-D3(BJ)": 61.0, "PBE0-D3(BJ)": 58.4, "r²SCAN-D4": 58.9}, {"member": "HfI4 + SiH2Cl2 → HfClI3 + SiH2ClI", "ωB97M-V": 0.4, "PW6B95-D3(BJ)": 3.1, "PBE0-D3(BJ)": 0.5, "r²SCAN-D4": -0.6}, {"member": "MoI4 + SiH2Cl2 → MoClI3 + SiH2ClI (MoI4 as a triplet) (MoClI3 as a triplet)", "ωB97M-V": 22.3, "PW6B95-D3(BJ)": 27.5, "PBE0-D3(BJ)": 23.8, "r²SCAN-D4": 23.4}, {"member": "MoO2I2 + SiH2Cl2 → MoO2ClI + SiH2ClI", "ωB97M-V": 16.9, "PW6B95-D3(BJ)": 19.6, "PBE0-D3(BJ)": 16.4, "r²SCAN-D4": 16.4}, {"member": "NbI5 + SiH2Cl2 → NbClI4 + SiH2ClI", "ωB97M-V": 4.8, "PW6B95-D3(BJ)": 12.5, "PBE0-D3(BJ)": 8.2, "r²SCAN-D4": 4.0}, {"member": "SiH2I2 + SiH2Cl2 → SiH2ClI + SiH2ClI", "ωB97M-V": 3.3, "PW6B95-D3(BJ)": 3.8, "PBE0-D3(BJ)": 3.5, "r²SCAN-D4": 3.3}, {"member": "TaI5 + SiH2Cl2 → TaClI4 + SiH2ClI", "ωB97M-V": -2.0, "PW6B95-D3(BJ)": 4.9, "PBE0-D3(BJ)": 1.0, "r²SCAN-D4": -3.0}, {"member": "TiI4 + SiH2Cl2 → TiClI3 + SiH2ClI", "note": "Its own record has doubts.", "ωB97M-V": 4.8, "PBE0-D3(BJ)": 6.0, "r²SCAN-D4": 6.0}], "agreement": {"margin": 4.0, "all methods": {"on_each_member's_sign": {"agree": 4, "disagree": 0, "too_close_to_tell": 4}, "on_each_pair's_order": {"agree": 22, "disagree": 0, "too_close_to_tell": 6}}, "PBE0-D3(BJ) against ωB97M-V": {"on_each_member's_sign": {"agree": 5, "disagree": 0, "too_close_to_tell": 3}, "on_each_pair's_order": {"agree": 22, "disagree": 0, "too_close_to_tell": 6}, "mean_difference": 0.925, "mean_absolute_difference_as_percent_of_the_mean_size": 10.0, "mean_absolute_difference_in_changes_between_members_as_percent_of_their_mean_size": 9.8}, "r²SCAN-D4 against ωB97M-V": {"on_each_member's_sign": {"agree": 4, "disagree": 0, "too_close_to_tell": 4}, "on_each_pair's_order": {"agree": 23, "disagree": 0, "too_close_to_tell": 5}, "mean_difference": -0.25, "mean_absolute_difference_as_percent_of_the_mean_size": 5.8, "mean_absolute_difference_in_changes_between_members_as_percent_of_their_mean_size": 5.0}, "PW6B95-D3(BJ) against ωB97M-V": {"on_each_member's_sign": {"agree": 4, "disagree": 0, "too_close_to_tell": 3}, "on_each_pair's_order": {"agree": 17, "disagree": 0, "too_close_to_tell": 4}, "mean_difference": 3.83, "mean_absolute_difference_as_percent_of_the_mean_size": 24.5, "mean_absolute_difference_in_changes_between_members_as_percent_of_their_mean_size": 14.7}}}, {"quantity": "the enthalpy of the fastest path's highest saddle over the free reactants at 298 K, in kJ/mol", "methods_and_checks": ["Single points in def2-TZVPD in PySCF, on ωB97X-D3(BJ) structures (or in a few cases ωB97X-V's) that the learned potential OrbMol-v2 proposed, with harmonic thermal terms. Each is one reaction of free molecules in the gas, which was listed by rule, and the pair may react faster in another way. Against measurements on small molecules, ωB97M-V missed three of our five marks. Its reaction enthalpies are off by 7 kJ/mol on average (8%) in 27 cases with no transition metal, which passed, and by 20 (24%) in 14 with one, which missed. Its 16 rates of abstraction are off threefold on average, which passed. Its 12 other rates are off twentyfold, and their changes between like cases by 106%, which missed. The worst are its only two of transition metals: Ti(NMe2)4 with NH3 is ten million times too slow, for no known reason, and Fe(CO)4 with H2, which changes spin, 20,000 times too fast. Its 20 activation energies are off by 7 kJ/mol (42%), which missed. In that order CCSD(T), which lacks that Ti case, is off by 6%, 16%, elevenfold, eightfold and 21%. Four more cases have no calculated rate. Nearly all the rates are of silanes and germanes, and none is of Mo, W, Ru, Rh or Ir, nor of an exchange between centres, a silylation, an addition to an oxo or a transfer of O."], "members": [{"member": "CuI + SiH2Cl2 → CuCl + SiH2ClI", "ωB97M-V": 23.8, "PW6B95-D3(BJ)": 13.4, "PBE0-D3(BJ)": 6.4, "r²SCAN-D4": -35.1}, {"member": "HfI4 + SiH2Cl2 → HfClI3 + SiH2ClI", "ωB97M-V": 79.0, "PW6B95-D3(BJ)": 68.1, "PBE0-D3(BJ)": 68.4, "r²SCAN-D4": 80.4}, {"member": "MoI4 + SiH2Cl2 → MoClI3 + SiH2ClI (MoI4 as a triplet) (MoClI3 as a triplet)", "ωB97M-V": 82.2, "PW6B95-D3(BJ)": 72.7, "PBE0-D3(BJ)": 70.3, "r²SCAN-D4": 86.7}, {"member": "MoO2I2 + SiH2Cl2 → MoO2ClI + SiH2ClI", "ωB97M-V": 104.4, "PW6B95-D3(BJ)": 98.0, "PBE0-D3(BJ)": 95.6, "r²SCAN-D4": 107.3}, {"member": "NbI5 + SiH2Cl2 → NbClI4 + SiH2ClI", "ωB97M-V": 71.8, "PW6B95-D3(BJ)": 57.1, "PBE0-D3(BJ)": 61.7, "r²SCAN-D4": 77.0}, {"member": "SiH2I2 + SiH2Cl2 → SiH2ClI + SiH2ClI", "ωB97M-V": 145.6, "PW6B95-D3(BJ)": 133.3, "PBE0-D3(BJ)": 129.5, "r²SCAN-D4": 140.9}, {"member": "TaI5 + SiH2Cl2 → TaClI4 + SiH2ClI", "ωB97M-V": 66.3, "PW6B95-D3(BJ)": 53.1, "PBE0-D3(BJ)": 57.0, "r²SCAN-D4": 72.0}, {"member": "TiI4 + SiH2Cl2 → TiClI3 + SiH2ClI", "note": "Its own record has doubts.", "ωB97M-V": 103.1, "PBE0-D3(BJ)": 88.4, "r²SCAN-D4": 103.7}], "agreement": {"margin": 4.0, "all methods": {"on_each_member's_sign": {"agree": 7, "disagree": 1}, "on_each_pair's_order": {"agree": 24, "disagree": 0, "too_close_to_tell": 4}}, "PBE0-D3(BJ) against ωB97M-V": {"on_each_member's_sign": {"agree": 8, "disagree": 0}, "on_each_pair's_order": {"agree": 26, "disagree": 0, "too_close_to_tell": 2}, "mean_difference": -12.4, "mean_absolute_difference_as_percent_of_the_mean_size": 14.6, "mean_absolute_difference_in_changes_between_members_as_percent_of_their_mean_size": 9.6}, "r²SCAN-D4 against ωB97M-V": {"on_each_member's_sign": {"agree": 7, "disagree": 1}, "on_each_pair's_order": {"agree": 25, "disagree": 0, "too_close_to_tell": 3}, "mean_difference": -5.41, "mean_absolute_difference_as_percent_of_the_mean_size": 12.4, "mean_absolute_difference_in_changes_between_members_as_percent_of_their_mean_size": 45.2}, "PW6B95-D3(BJ) against ωB97M-V": {"on_each_member's_sign": {"agree": 7, "disagree": 0}, "on_each_pair's_order": {"agree": 19, "disagree": 0, "too_close_to_tell": 2}, "mean_difference": -11.1, "mean_absolute_difference_as_percent_of_the_mean_size": 13.5, "mean_absolute_difference_in_changes_between_members_as_percent_of_their_mean_size": 7.6}}}]}